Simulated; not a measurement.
{"series": "Adsorption of compounds of C on bare amorphous InGaZnO₄", "what_changes": "the ligands", "about": "These values are gathered from the members' own records, and the series may have further members that aren't given here. A pair of members is compared in the methods that have both. The methods disagree on it if two put it in opposite orders, each by more than any stated margin, and it's otherwise too close to tell if one is within that margin. Signs are counted likewise. A percentage is null where the mean size is within the margin. Agreement between methods doesn't show that they're right.", "quantities": [{"quantity": "adsorption energy, in eV", "methods_and_checks": ["Plane-wave PAW DFT, with one adsorbate in a periodic slab's cell. A learned potential proposed the poses, r²SCAN+rVV10 relaxed the best, and the other functionals took its lowest structure, which they relaxed again on metals and left as it was elsewhere, so another form may be lower in them. Each value is for the lowest structure found in which the adsorbate stays whole, counted from the clean slab and the free adsorbate, and is negative for binding. A member that reacted in every start, or in effect in its lowest structure, is missing. Reactions weren't searched for and no barrier was calculated, so a member with no remark on a lower product may be only metastable too. Members can also differ in their cell, as each one's coverage shows, and unlike surfaces in their slab's thickness and in how fully they're ended."], "members": [{"member": "CH4", "note": "0.9 per nm²; C partly bonded to the surface's Zn at 2.63 Å; its class is unchecked against measurements", "r²SCAN+rVV10": -0.41, "rev-vdW-DF2": -0.28, "RPBE-D3": -0.34, "HSE06-D3": -0.38, "ωB97M-V": -0.39}, {"member": "CHF3", "note": "0.9 per nm²; F partly bonded to the surface's Zn at 2.28 Å; its class is unchecked against measurements", "r²SCAN+rVV10": -0.75, "rev-vdW-DF2": -0.54, "RPBE-D3": -0.47, "HSE06-D3": -0.62, "ωB97M-V": -0.74}, {"member": "CF4", "note": "0.9 per nm²; no bond to the surface, reaching below the outermost atoms; its class is unchecked against measurements", "r²SCAN+rVV10": -0.48, "rev-vdW-DF2": -0.3, "RPBE-D3": -0.22, "HSE06-D3": -0.31, "ωB97M-V": -0.45}], "agreement": {"margin": 0.05, "all methods": {"on_each_member's_sign": {"agree": 3, "disagree": 0}, "on_each_pair's_order": {"agree": 2, "disagree": 1}}, "rev-vdW-DF2 against r²SCAN+rVV10": {"on_each_member's_sign": {"agree": 3, "disagree": 0}, "on_each_pair's_order": {"agree": 2, "disagree": 0, "too_close_to_tell": 1}, "mean_difference": 0.173, "mean_absolute_difference_as_percent_of_the_mean_size": 31.7, "mean_absolute_difference_in_changes_between_members_as_percent_of_their_mean_size": 23.5}, "RPBE-D3 against r²SCAN+rVV10": {"on_each_member's_sign": {"agree": 3, "disagree": 0}, "on_each_pair's_order": {"agree": 2, "disagree": 1}, "mean_difference": 0.203, "mean_absolute_difference_as_percent_of_the_mean_size": 37.2, "mean_absolute_difference_in_changes_between_members_as_percent_of_their_mean_size": 61.8}, "HSE06-D3 against r²SCAN+rVV10": {"on_each_member's_sign": {"agree": 3, "disagree": 0}, "on_each_pair's_order": {"agree": 2, "disagree": 1}, "mean_difference": 0.11, "mean_absolute_difference_as_percent_of_the_mean_size": 20.1, "mean_absolute_difference_in_changes_between_members_as_percent_of_their_mean_size": 41.2}, "ωB97M-V against r²SCAN+rVV10": {"on_each_member's_sign": {"agree": 3, "disagree": 0}, "on_each_pair's_order": {"agree": 3, "disagree": 0}, "mean_difference": 0.02, "mean_absolute_difference_as_percent_of_the_mean_size": 3.7, "mean_absolute_difference_in_changes_between_members_as_percent_of_their_mean_size": 5.9}}}]}